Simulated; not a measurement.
{"material": "P6/mmm AlB₂(0001) on P2₁ Te₂O₅(001)", "family": "metals on semiconductors and insulators", "design": {"substrate": "Te2O5", "film": "AlB2", "fit": 1}, "method": "One abrupt interface between two stoichiometric slabs in vacuum, at 0 K, with the film strained to the substrate. Indices are on the axes of each space group's standard setting. Each crystal was relaxed beforehand in r²SCAN+rVV10 in VASP. The learned potential PET-MAD ranked its faces and endings, and with D3 chose the arrangement, and but for magnetic metals and some other magnets set the film's thinning and inner displacements and each slab's far face, which DFT holds as they are. r²SCAN+rVV10 in our DFT code (PAW, 480 eV, dipole correction) relaxed up to 6 Å on each side of the interface, and the same atoms of each slab alone, for up to three pairs of endings. The values are those of the pair with the highest work of separation less the cost of its two cuts, which is the potential's less what the bare slabs gain in DFT. Band edges are those of the unstrained bulk crystals in HSE06, plus any spin–orbit shift from r²SCAN in VASP, lined up by the atoms' potentials in each slab's middle, and followed to the interface along any field there.", "check_against_measurements": {"summary": "The barriers were compared with published measurements on 249 pairs, whatever face was measured and with a pair's two barriers related by its measured gap, and were 0.45 eV off for electrons and 0.53 for holes (root mean square), with the largest misses on wide gaps. Their differences between two substrates under one metal beat predicting none, though for electrons only narrowly without the gaps of over 5 eV, but those between two metals on one substrate didn't: they were 0.44 eV off against 0.38, though 70% of those measured at 0.2 eV or more had the right sign. The works were compared with those of 62 pairs, mostly from liquid drops on ceramics or glass and then raised by 28% (the median by which the solid metals' calculated surface energies exceed their liquids' measured surface tensions), and were 0.76 J/m² too high on average, most of all on nitrides, SiC and diamond, and their differences were worse than predicting none (1.04 against 0.54 J/m²). The dipole is unchecked. Where two metals' barriers were calculated to differ by 0.65 eV or more, the measured difference was typically a third of that, so a ranking of metals is the calculation's, and may not hold in real contacts. The 25 electron barriers that were calculated at 0.6 eV or less, with 1.5 eV or more for holes, were 0.5 eV too low on average. About a fifth of the library was added after this comparison: most of its magnets, ordered alloys and semimetals, every crystal of over 24 atoms, and those with Pr, Nd or a noble gas. Eleven electron barriers with those metals, seven of them Cr's, were then 0.77 eV off, or 0.43 without Cr on BN, which was 2.2 eV too low. Three more were stopped unfinished.", "properties": {"electron barrier": {"bar": "missed, with an error in a change of substrate of 0.63 eV, against a bar of 0.40 and 1.31 for predicting no change", "least_change_taken_as_resolved": "0.65 eV"}, "hole barrier": {"bar": "missed, with an error in a change of substrate of 0.80 eV, against a bar of 0.40 and 1.71 for predicting no change", "least_change_taken_as_resolved": "0.8 eV"}}, "failed": {"a barrier's change between two metals on one substrate": "an error of 0.44 eV, against a bar of 0.40 and 0.38 for predicting no change", "work of separation": "an error in a change of 1.04 J/m², against a bar of 0.45 and 0.54 for predicting no change"}}, "known_limit": "Against measurements of liquid metals on crystals with a gap, this method's works of separation did worse than predicting no change. They are those of ideal, clean faces, and can be many times the measured ones, above all on diamond, SiC and nitrides.", "warnings": ["Nothing tests how far the two crystals would react in time, or whether this interface could be grown. Other faces, endings or oxygen contents can give very different values."], "caution": "Some of these results are doubtful; see the notes after them.", "substrate": {"formula": "Te2O5", "space_group": "P2_1", "lattice_lengths_A": [5.371, 4.681, 7.903], "face": "(001)", "cells_in_the_ending": 1, "outer_planes_before_relaxing": "O, Te at 0.8 Å, O₂ at 2.1 Å, O₂ at 3.0 Å (the cut goes through a plane of O₂, and leaves it partly filled, with O)", "on_the_relaxed_bare_face": "each element's outermost atom lies at a depth of 0.0 Å for O and 0.8 Å for Te", "hse06_gap_eV": 3.33, "r2scan_rvv10_gap_without_spin_orbit_coupling_eV": 2.56, "spin_orbit_coupling_included": true, "bare_ionisation_energy_eV": 8.27, "bare_electron_affinity_eV": 4.94}, "film": {"formula": "AlB2", "space_group": "P6/mmm", "lattice_lengths_A": [2.988, 2.988, 3.265], "face": "(0001)", "cells_in_the_ending": 1, "outer_planes_before_relaxing": "Al, B₂ at 1.6 Å", "on_the_relaxed_bare_face": "each element's outermost atom lies at a depth of 0.0 Å for Al and 2.2 Å for B", "note": "The lattice lengths are the unstrained crystal's, and the bare levels the strained film's.", "bare_work_function_eV": 4.19}, "fit": "6 cells of AlB₂(0001) on 2 of Te₂O₅(001), with [1-100] along [100], in 50.3 Å² and 156 atoms; the film is strained by +4.4% and +3.8% in the plane and −0.1% along its normal", "values": {"electron_barrier_eV": 0.32, "hole_barrier_eV": 3.01, "work_of_separation_J_per_m2": 2.18, "shortest_distance_across_A": 1.77, "interface_dipole_eV": -1.07}, "standard_errors": {}, "definitions": {"electron_barrier_eV": "The substrate's conduction edge less the Fermi level.", "hole_barrier_eV": "The Fermi level less the substrate's valence edge.", "work_of_separation_J_per_m2": "The energy to part the interface into two relaxed slabs, with the film still strained.", "shortest_distance_across_A": "The shortest distance between an atom of the substrate and one of the film.", "interface_dipole_eV": "How far joining raises the film's levels against the substrate's, from where a common vacuum level puts them."}, "search": ["the learned potential PET-MAD, with D3's dispersion, relaxed 32 placings of 2 pairs of endings, and has a work of separation of 2.34 J/m² for this one", "Te₂O₅ ends, before relaxing and in one cell of its face, in O, Te at 0.8 Å, O₂ at 2.1 Å, O₂ at 3.0 Å (the cut goes through a plane of O₂, and leaves it partly filled, with O)", "AlB₂ ends, before relaxing and in one cell of its face, in Al, B₂ at 1.6 Å"], "other_endings": ["in the same DFT with AlB₂ ending in B₂, Al at 1.6 Å, which ranks 0.86 J/m² behind: electron barrier 0.28 eV, hole barrier 3.05 eV, dipole +0.40 eV and work of separation 0.74 J/m², with a bare work function of 5.63 eV for AlB₂ and B–O nearest across (its joined cell's furthest atom, of Al, moved 1.52 Å; less sure, for a rearranged joined cell and a rearranged bare slab)"], "bonding": "shortest distance across 1.77 Å (Al–O, the film's atom first); contacts within 1.17 times their covalent radii and 0.7 Å of both atoms' shortest: Al–O 9.9 per nm² at 1.77–1.85 Å, Al–Te 2.0 per nm² at 2.87 Å", "structure": {"cell_A": [[0.0, 5.371, 0.0], [-9.362, 0.0, 0.0], [0.0, 0.0, 50.4]], "symbols": "O Te O O O O Te Te O O O O Te O O Te O O O O Te Te O O O O Te O O Te O O O O Te Te O O O O Te O O Te O O O O Te Te O O O O Te O O Te O O O O Te Te O O O O Te O O Te O O O O Te Te O O O O Te O B B Al B B Al B B Al B B Al B B Al B B Al B B Al B B Al B B Al B B Al B B Al B B Al B B Al B B Al B B Al B B Al B B Al B B Al B B Al B B Al B B Al B B Al B B Al B B Al", "substrate_atoms": 84, "positions_from_the_learned_potential_A": [[-2.92, 0.84, 7.45], [-4.41, 1.3, 8.33], [-3.73, 2.68, 9.56], [-4.26, 5.3, 9.72], [-1.68, 1.24, 10.53], [-1.61, 3.91, 10.57], [-2.85, 2.62, 11.25], [-0.53, 5.28, 11.39], [-3.95, 3.98, 12.07], [-4.0, 1.3, 12.09], [-1.89, 2.54, 12.91], [-1.36, 5.24, 13.09], [-2.33, 1.25, 14.27], [-0.69, 1.57, 15.1], [-3.03, 2.97, 15.2], [-4.67, 3.29, 16.04], [-3.7, 4.67, 17.22], [-4.24, 2.01, 17.4], [-1.62, 3.3, 18.2], [-1.63, 0.62, 18.24], [-2.85, 4.66, 18.87], [-0.5, 1.94, 19.06], [-3.97, 0.62, 19.69], [-3.96, 3.31, 19.73], [-1.9, 4.59, 20.53], [-1.36, 1.94, 20.71], [-2.33, 3.32, 21.89], [-0.69, 3.63, 22.73], [-3.03, 5.04, 22.83], [-4.67, 5.35, 23.66], [-3.78, 1.4, 24.92], [-4.19, 4.12, 25.09], [-1.65, 0.03, 25.89], [-1.66, 2.72, 25.85], [-2.86, 1.41, 26.54], [-0.55, 4.03, 26.74], [-4.01, 2.72, 27.43], [-3.99, 0.02, 27.51], [-1.92, 1.32, 28.24], [-1.48, 4.01, 28.41], [-2.69, 5.35, 29.45], [-0.88, 0.12, 30.46], [-7.6, 0.84, 7.45], [-9.09, 1.3, 8.33], [-8.41, 2.68, 9.56], [-8.94, 5.3, 9.72], [-6.36, 1.24, 10.53], [-6.29, 3.91, 10.57], [-7.53, 2.62, 11.25], [-5.21, 5.28, 11.39], [-8.63, 3.98, 12.07], [-8.69, 1.3, 12.09], [-6.57, 2.54, 12.91], [-6.04, 5.24, 13.09], [-7.01, 1.25, 14.27], [-5.37, 1.57, 15.1], [-7.71, 2.97, 15.2], [-9.35, 3.29, 16.04], [-8.38, 4.67, 17.22], [-8.92, 2.01, 17.4], [-6.3, 3.3, 18.2], [-6.31, 0.62, 18.24], [-7.53, 4.66, 18.87], [-5.19, 1.94, 19.06], [-8.65, 0.62, 19.69], [-8.64, 3.31, 19.73], [-6.58, 4.59, 20.53], [-6.04, 1.94, 20.71], [-7.01, 3.32, 21.89], [-5.37, 3.63, 22.73], [-7.71, 5.04, 22.83], [-9.35, 5.35, 23.66], [-8.47, 1.4, 24.92], [-8.9, 4.12, 25.1], [-6.32, 0.01, 25.84], [-6.31, 2.7, 25.81], [-7.52, 1.41, 26.52], [-5.22, 4.03, 26.7], [-8.68, 2.7, 27.42], [-8.64, 0.02, 27.51], [-6.54, 1.26, 28.21], [-6.25, 3.94, 28.31], [-7.34, 5.24, 29.38], [-5.55, 5.2, 30.45], [-8.46, 0.36, 42.95], [-0.66, 4.83, 42.95], [-8.46, 3.93, 41.48], [-8.46, 0.33, 39.72], [-0.66, 4.8, 39.72], [-8.48, 3.91, 38.11], [-8.48, 0.33, 36.48], [-0.67, 4.81, 36.48], [-8.48, 3.93, 34.82], [-8.47, 0.33, 33.27], [-0.67, 4.82, 33.31], [-0.64, 3.82, 31.16], [-2.22, 0.36, 42.95], [-3.78, 4.83, 42.95], [-2.22, 3.93, 41.48], [-2.22, 0.33, 39.72], [-3.78, 4.8, 39.72], [-2.23, 3.91, 38.11], [-2.23, 0.33, 36.48], [-3.79, 4.81, 36.48], [-2.24, 3.92, 34.83], [-2.24, 0.33, 33.31], [-3.79, 4.82, 33.27], [-3.02, 2.65, 31.11], [-0.66, 3.04, 42.95], [-2.22, 2.15, 42.95], [-0.66, 1.25, 41.48], [-0.66, 3.01, 39.72], [-2.22, 2.12, 39.72], [-0.67, 1.23, 38.11], [-0.67, 3.02, 36.48], [-2.23, 2.12, 36.48], [-0.68, 1.22, 34.89], [-0.68, 3.05, 33.36], [-2.25, 2.11, 33.25], [-0.7, 1.26, 31.84], [-5.34, 0.36, 42.95], [-6.9, 4.83, 42.95], [-5.34, 3.93, 41.48], [-5.34, 0.33, 39.72], [-6.9, 4.8, 39.72], [-5.35, 3.91, 38.11], [-5.35, 0.33, 36.48], [-6.91, 4.81, 36.48], [-5.36, 3.94, 34.88], [-5.35, 0.34, 33.32], [-6.92, 4.83, 33.3], [-5.38, 3.97, 31.8], [-3.78, 3.04, 42.95], [-5.34, 2.15, 42.95], [-3.78, 1.25, 41.48], [-3.78, 3.01, 39.72], [-5.34, 2.12, 39.72], [-3.79, 1.23, 38.11], [-3.79, 3.02, 36.48], [-5.35, 2.12, 36.48], [-3.8, 1.23, 34.83], [-3.8, 3.03, 33.26], [-5.36, 2.12, 33.37], [-5.31, 1.42, 31.24], [-6.9, 3.04, 42.95], [-8.46, 2.15, 42.95], [-6.9, 1.25, 41.48], [-6.9, 3.01, 39.72], [-8.46, 2.12, 39.72], [-6.91, 1.23, 38.11], [-6.91, 3.02, 36.48], [-8.48, 2.12, 36.48], [-6.93, 1.23, 34.83], [-6.93, 3.04, 33.24], [-8.47, 2.13, 33.26], [-7.72, 2.54, 31.09]], "relaxed_positions_A": [[-2.92, 0.84, 7.45], [-4.41, 1.3, 8.33], [-3.73, 2.68, 9.56], [-4.26, 5.3, 9.72], [-1.68, 1.24, 10.53], [-1.61, 3.91, 10.57], [-2.85, 2.62, 11.25], [-0.53, 5.28, 11.39], [-3.95, 3.98, 12.07], [-4.0, 1.3, 12.09], [-1.89, 2.54, 12.91], [-1.36, 5.24, 13.09], [-2.33, 1.25, 14.27], [-0.69, 1.57, 15.1], [-3.03, 2.97, 15.2], [-4.67, 3.29, 16.04], [-3.7, 4.67, 17.22], [-4.24, 2.01, 17.4], [-1.62, 3.3, 18.2], [-1.63, 0.62, 18.24], [-2.85, 4.66, 18.87], [-0.5, 1.94, 19.06], [-3.97, 0.62, 19.69], [-3.96, 3.31, 19.73], [-1.9, 4.59, 20.53], [-1.36, 1.94, 20.71], [-2.33, 3.32, 21.89], [-0.69, 3.63, 22.73], [-3.03, 5.04, 22.83], [-4.67, 5.35, 23.66], [-3.67, 1.34, 24.88], [-4.22, 4.08, 25.02], [-1.65, -0.09, 25.93], [-1.58, 2.6, 25.9], [-2.86, 1.32, 26.57], [-0.49, 3.94, 26.69], [-3.95, 2.72, 27.36], [-4.08, 0.04, 27.37], [-1.98, 1.24, 28.3], [-1.23, 3.85, 28.4], [-2.93, 5.61, 29.76], [-0.98, -0.04, 30.51], [-7.6, 0.84, 7.45], [-9.09, 1.3, 8.33], [-8.41, 2.68, 9.56], [-8.94, 5.3, 9.72], [-6.36, 1.24, 10.53], [-6.29, 3.91, 10.57], [-7.53, 2.62, 11.25], [-5.21, 5.28, 11.39], [-8.63, 3.98, 12.07], [-8.69, 1.3, 12.09], [-6.57, 2.54, 12.91], [-6.04, 5.24, 13.09], [-7.01, 1.25, 14.27], [-5.37, 1.57, 15.1], [-7.71, 2.97, 15.2], [-9.35, 3.29, 16.04], [-8.38, 4.67, 17.22], [-8.92, 2.01, 17.4], [-6.3, 3.3, 18.2], [-6.31, 0.62, 18.24], [-7.53, 4.66, 18.87], [-5.19, 1.94, 19.06], [-8.65, 0.62, 19.69], [-8.64, 3.31, 19.73], [-6.58, 4.59, 20.53], [-6.04, 1.94, 20.71], [-7.01, 3.32, 21.89], [-5.37, 3.63, 22.73], [-7.71, 5.04, 22.83], [-9.35, 5.35, 23.66], [-8.42, 1.37, 24.85], [-8.91, 4.08, 25.03], [-6.35, -0.08, 25.75], [-6.25, 2.62, 25.78], [-7.47, 1.34, 26.46], [-5.21, 3.99, 26.67], [-8.57, 2.66, 27.31], [-8.64, -0.0, 27.38], [-6.54, 1.23, 28.13], [-6.2, 3.96, 28.29], [-7.36, 5.28, 29.38], [-5.62, 5.28, 30.53], [-8.6, 0.4, 43.05], [-0.8, 4.87, 43.05], [-8.61, 3.97, 41.57], [-8.61, 0.37, 39.82], [-0.81, 4.84, 39.82], [-8.62, 3.95, 38.21], [-8.62, 0.37, 36.58], [-0.82, 4.85, 36.58], [-8.57, 3.95, 34.85], [-8.57, 0.36, 33.35], [-0.76, 4.85, 33.4], [-0.81, 3.53, 30.09], [-2.36, 0.4, 43.05], [-3.92, 4.87, 43.05], [-2.37, 3.97, 41.57], [-2.37, 0.37, 39.82], [-3.93, 4.84, 39.82], [-2.38, 3.95, 38.21], [-2.38, 0.37, 36.58], [-3.94, 4.85, 36.58], [-2.32, 3.95, 34.87], [-2.32, 0.37, 33.39], [-3.87, 4.85, 33.37], [-3.1, 2.72, 31.2], [-0.8, 3.08, 43.05], [-2.36, 2.19, 43.05], [-0.8, 1.29, 41.57], [-0.81, 3.05, 39.82], [-2.37, 2.16, 39.82], [-0.82, 1.27, 38.21], [-0.82, 3.06, 36.58], [-2.38, 2.16, 36.58], [-0.76, 1.26, 34.92], [-0.77, 3.08, 33.39], [-2.31, 2.16, 33.34], [-0.78, 1.18, 31.81], [-5.48, 0.4, 43.05], [-7.04, 4.87, 43.05], [-5.49, 3.97, 41.57], [-5.49, 0.37, 39.82], [-7.05, 4.84, 39.82], [-5.5, 3.95, 38.21], [-5.5, 0.37, 36.58], [-7.06, 4.85, 36.58], [-5.47, 3.97, 34.95], [-5.44, 0.38, 33.39], [-7.01, 4.85, 33.38], [-5.45, 4.03, 31.84], [-3.92, 3.08, 43.05], [-5.48, 2.19, 43.05], [-3.93, 1.29, 41.57], [-3.93, 3.05, 39.82], [-5.49, 2.16, 39.82], [-3.94, 1.27, 38.21], [-3.94, 3.06, 36.58], [-5.5, 2.16, 36.58], [-3.88, 1.26, 34.88], [-3.88, 3.07, 33.38], [-5.45, 2.16, 33.44], [-5.54, 1.55, 31.27], [-7.04, 3.08, 43.05], [-8.6, 2.19, 43.05], [-7.05, 1.29, 41.57], [-7.05, 3.05, 39.82], [-8.61, 2.16, 39.82], [-7.06, 1.27, 38.21], [-7.06, 3.06, 36.58], [-8.62, 2.16, 36.58], [-7.03, 1.27, 34.86], [-7.02, 3.07, 33.3], [-8.58, 2.16, 33.3], [-7.9, 2.61, 31.07]], "largest_force_eV_per_A": 0.054}, "notes_on_the_results": {"warnings": ["Te₂O₅'s bare levels, and so the dipole, are those of its partly filled plane, and may be far from a real surface's. So may the line-up, where the crystals hardly bond.", "The joined cell has rearranged, moving an atom of Al in AlB₂ by 2.3 Å, and another search could end elsewhere.", "The crystals have begun to react or mix, and the values include that. These atoms have lost at least half of their shortest bonds to their own crystal, and are bonded to the other: 1 O of Te₂O₅ (from Te to Al) and 1 Al of AlB₂ (from B to O).", "Alone, the slab of AlB₂ has rearranged, moving an atom of Al by 1.6 Å, much as in the joined cell. Its bare levels are that slab's, and the work is measured against it."]}, "run_times": ["structure search with the learned potential PET-MAD and D3 (156 atoms): 763 s on 16 vCPUs (AMD EPYC).", "r²SCAN+rVV10 potentials and edges of a bulk crystal in our DFT code (14 atoms): 13 s on 16 vCPUs (AMD EPYC).", "HSE06 band edges of a bulk crystal in our DFT code (14 atoms): 17 s on 16 vCPUs (AMD EPYC).", "r²SCAN+rVV10 relaxation of a slab in our DFT code, 5 runs (72 to 156 atoms): 60 to 988 s each on 16 vCPUs (AMD EPYC, Intel Xeon).", "r²SCAN+rVV10 single point of a slab in our DFT code, 5 runs (72 to 156 atoms): 42 to 237 s each on 16 vCPUs (AMD EPYC, Intel Xeon)."]}